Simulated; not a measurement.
{"material": "amorphous Si₇₅Al₁₆Y₉ oxide", "family": "silicate, aluminate and oxynitride glasses", "design": {"Al": 16, "Mg": 0, "Sr": 0, "La": 0, "Y": 9, "Sc": 0, "Ta": 0, "Ti": 0, "nitrogen": 0}, "nominal_atomic_percent": {"Si": 26.09, "Al": 5.57, "Y": 3.13, "O": 65.22}, "method": "One small cell of this glass, which a learned potential quenched from the melt. r²SCAN in the DFT code relaxed the atoms without spin, in a cell whose volume the potential had set, and HSE06 was run on the result. A gap lies between a cell's highest filled and lowest empty levels at Γ, so tail and defect states count. The formation energy is from the elements' crystals and O₂ and N₂ molecules, with no correction. The quench is many orders of magnitude faster than any real melt's, and the glass has no hydrogen or pores, so a deposited film may be denser or lighter. This composition may crystallise or unmix when it is really melted.", "check_against_measurements": "None of these values has been checked against measurements.", "atoms_in_the_cell": {"Al": 5, "O": 52, "Si": 20, "Y": 3}, "shows_crystalline_order": false, "formation_energy_ev_per_atom": -3.008, "r2scan_gap_ev": 5.17, "hse06_gap_ev": 6.268, "relaxation": {"converged": true, "steps": 6, "energy_change_ev": -0.085, "largest_force_left_ev_per_angstrom": 0.02}, "structure_from_the_learned_potential": {"cubic_cell_side_angstrom": 10.526, "positions_angstrom": {"Al": [[9.934, 8.91, 3.307], [3.945, 9.478, 6.381], [1.948, 1.33, 2.351], [10.519, 5.563, 6.773], [4.875, 8.111, 8.441]], "O": [[6.182, 6.109, 1.005], [0.772, 5.382, 3.088], [8.152, 8.772, 7.91], [2.956, 3.918, 9.435], [5.585, 8.94, 6.954], [6.013, 8.858, 2.0], [1.989, 2.478, 7.533], [9.694, 7.455, 9.755], [3.398, 9.019, 4.859], [5.506, 5.699, 5.919], [1.902, 7.589, 3.444], [0.4, 0.915, 1.596], [3.166, 8.582, 7.784], [8.408, 9.69, 3.059], [8.866, 1.986, 0.136], [10.003, 3.402, 1.979], [2.256, 0.207, 8.983], [2.765, 10.26, 2.641], [0.798, 4.691, 8.073], [2.207, 4.713, 1.14], [7.754, 2.502, 5.396], [8.14, 8.936, 0.607], [2.882, 2.056, 1.012], [9.789, 6.992, 7.205], [6.454, 2.274, 9.858], [5.863, 6.713, 3.533], [8.92, 1.696, 7.611], [7.666, 5.104, 4.622], [8.642, 6.25, 1.323], [5.18, 9.094, 9.765], [3.983, 7.475, 1.648], [0.741, 9.794, 4.063], [4.238, 1.755, 8.791], [6.326, 1.446, 7.343], [9.913, 7.423, 4.23], [5.009, 6.422, 8.377], [7.29, 7.659, 5.547], [0.446, 9.059, 8.236], [3.334, 4.8, 7.058], [5.65, 3.892, 7.902], [1.166, 5.916, 5.565], [2.23, 8.447, 10.253], [9.098, 4.453, 6.735], [6.948, 0.785, 1.462], [8.071, 4.738, 9.808], [0.71, 2.886, 10.311], [7.665, 10.354, 5.925], [9.933, 3.682, 4.515], [1.588, 2.697, 3.406], [7.216, 3.654, 1.433], [3.465, 0.56, 6.599], [10.413, 8.127, 1.694]], "Si": [[0.406, 3.777, 3.269], [2.968, 1.248, 7.938], [7.232, 8.926, 6.56], [10.268, 2.202, 0.945], [5.675, 2.377, 8.465], [8.545, 3.914, 5.29], [9.178, 7.679, 0.726], [7.409, 9.754, 1.817], [5.541, 7.213, 2.031], [7.523, 5.169, 0.726], [4.895, 5.218, 7.337], [1.952, 9.138, 8.814], [6.613, 6.314, 4.914], [2.283, 3.383, 0.28], [9.621, 8.118, 8.272], [0.745, 6.599, 4.197], [2.277, 4.019, 7.98], [7.759, 1.341, 6.574], [7.305, 2.197, 0.68], [2.213, 9.211, 3.822]], "Y": [[9.399, 3.436, 8.741], [1.885, 6.785, 1.298], [3.998, 9.611, 0.775]]}}, "structure_relaxed_by_dft": {"cubic_cell_side_angstrom": 10.526, "positions_angstrom": {"Al": [[9.931, 8.909, 3.311], [3.938, 9.464, 6.381], [1.932, 1.328, 2.368], [0.012, 5.559, 6.761], [4.859, 8.106, 8.471]], "O": [[6.17, 6.12, 0.994], [0.754, 5.404, 3.059], [8.162, 8.776, 7.922], [2.974, 3.885, 9.438], [5.584, 8.939, 6.98], [6.017, 8.87, 2.009], [1.987, 2.483, 7.505], [9.672, 7.403, 9.749], [3.393, 8.996, 4.859], [5.516, 5.727, 5.949], [1.89, 7.599, 3.436], [0.395, 0.916, 1.59], [3.166, 8.58, 7.798], [8.41, 9.704, 3.05], [8.86, 1.992, 0.141], [10.004, 3.414, 1.956], [2.244, 0.214, 8.952], [2.766, 10.266, 2.654], [0.839, 4.714, 8.072], [2.168, 4.712, 1.107], [7.765, 2.508, 5.402], [8.123, 8.903, 0.603], [2.876, 2.052, 1.024], [9.788, 6.991, 7.18], [6.435, 2.253, 9.859], [5.893, 6.724, 3.542], [8.902, 1.692, 7.625], [7.678, 5.122, 4.656], [8.621, 6.232, 1.327], [5.195, 9.114, 9.768], [4.005, 7.499, 1.657], [0.73, 9.8, 4.079], [4.218, 1.762, 8.76], [6.308, 1.451, 7.323], [9.906, 7.425, 4.235], [5.01, 6.418, 8.419], [7.299, 7.671, 5.568], [0.445, 9.023, 8.263], [3.363, 4.79, 7.068], [5.68, 3.904, 7.92], [1.167, 5.912, 5.543], [2.266, 8.475, 10.271], [9.132, 4.433, 6.739], [6.944, 0.777, 1.446], [8.049, 4.725, 9.798], [0.707, 2.87, 10.291], [7.665, 10.36, 5.937], [9.926, 3.719, 4.493], [1.581, 2.716, 3.384], [7.187, 3.647, 1.436], [3.449, 0.547, 6.567], [10.404, 8.116, 1.683]], "Si": [[0.402, 3.793, 3.242], [2.958, 1.244, 7.899], [7.232, 8.935, 6.582], [10.265, 2.197, 0.936], [5.664, 2.38, 8.454], [8.554, 3.917, 5.3], [9.166, 7.655, 0.73], [7.42, 9.749, 1.806], [5.558, 7.22, 2.042], [7.504, 5.155, 0.716], [4.911, 5.222, 7.362], [1.949, 9.144, 8.828], [6.621, 6.324, 4.936], [2.278, 3.369, 0.275], [9.617, 8.087, 8.272], [0.735, 6.599, 4.184], [2.299, 4.007, 7.981], [7.749, 1.354, 6.579], [7.3, 2.198, 0.67], [2.206, 9.223, 3.831]], "Y": [[9.431, 3.425, 8.737], [1.92, 6.778, 1.309], [4.027, 9.647, 0.775]]}}, "run_times": ["a learned potential's quench at 7 K/ps in LAMMPS, 4 melts to a run, 4 runs (400 to 402 atoms): 2,913 to 4,844 s each on 4 vCPUs (AMD EPYC, Intel Xeon).", "a learned potential's quench of 6 small cells in LAMMPS (78 atoms): 166 s on 4 vCPUs (AMD EPYC).", "r²SCAN relaxation, 6 runs (78 to 83 atoms): 16 to 62 s each on 16 vCPUs (AMD EPYC, Intel Xeon).", "r²SCAN single point, 6 runs (78 to 83 atoms): 6 to 31 s each on 16 vCPUs (AMD EPYC, Intel Xeon).", "HSE06 single point, 6 runs (78 to 83 atoms): 12 to 67 s each on 16 vCPUs (AMD EPYC, Intel Xeon)."]}